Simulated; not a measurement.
{"film": "amorphous In–Ga oxide (In:Ga = 2:1)", "defect": "an added N₂ molecule", "series": "N₂ molecules in amorphous In–Ga oxide (In:Ga = 2:1), from site to site", "method": "Plane-wave PAW DFT in our DFT code, at the one k-point (¼, ¼, ¼) and at the film's own fixed lattice. r²SCAN found the structures, with the middle of a smooth cutoff at 330 eV in the searches and then at 540 eV. HSE06, DD-PBE0 and HISS are single points at those structures, at 510 eV. DD-PBE0 has 1/ε∞ = 0.259 of exact exchange, by the film's calculated ε∞, and HISS is a double range-separated hybrid. An even number of electrons was relaxed without spin, and then tested for a lower magnetic state in r²SCAN, but not in the hybrids. \"HSE06, relaxed\" is no single point, but has each structure converged again in HSE06. At each charge DFT relaxed starting structures about the site. Where a first round of those gave a form of the wanted sort, with an even number of electrons, a learned potential proposed more. The lowest form of that sort was taken, which needn't be the lowest in the cell. Where hops were searched, it then settled, step by step, into any lower minimum that it reaches with its charge kept, either over less than 0.2 eV or, if that minimum is no hop away, by a way no higher than its lowest hop. The film wasn't annealed about it. Only whole, neutral N₂ was searched. The first starts lay within about 3.5 Å of the chosen O, and were followed wherever they relaxed to. No dispersion correction was added, which would lower a molecule's energy in the film. Its turning and rattling are treated as harmonic vibrations, which is crude in a wide void. A formation energy counts from the free molecule at rest. The edges are from a 2×2×2 mesh through Γ. Electrons that spread over more than a quarter of the atoms are the band's, and give no value. Atoms' charges and spins, lengths and harmonic wavenumbers are r²SCAN's, the last with all but the defect's own atoms held. A free energy adds the ideal gases, those atoms' modes and an O₂'s spin states, less the chosen O's three modes for each O of the film that those atoms include or replace, and no other change in the film's vibrations or edges. To see whether the glass itself had relaxed, each of r²SCAN's forms was undone and relaxed, which can miss a gain. A form one hop away wasn't, and may include one. It's the end of a hop that was recorded, and others may end lower. In, Ga and Zn count as bonded to O, F or N within 2.65, 2.35 and 2.5 Å, and to Cl within 0.35 more. Two anions are bonded within 2.1 Å, or 2.3 with Cl. A metal's count of O leaves out an added O₂. Its bond to O is broken or made if it passes that length by 0.15 Å on both sides. Coordinates are in Å from the middle of the defect's anions, or from the O that has most of a lone hole, as are a form's distances to the chosen site and to other forms. The film's change leaves out any atom that is added or taken out, with its bonds.", "film's_making": "The film is modelled by 8 cubic, periodic and stoichiometric cells of 180 atoms, with no surface and no hydrogen of their own. A learned potential cooled each from a melt, at 10 K/ps from 1,900 to 700 K, at no pressure. r²SCAN relaxed the cells to zero pressure, though a cube keeps a shear stress of about 1 GPa, and aged them: it put a vacancy (neutral, and +2) or a proton at each O, or a hydride beside each metal atom, relaxed, undid that and relaxed again, and kept any form that was over 0.04 eV lower with no O–O or metal–metal bond. A wider search can still find lower ones. A sputtered or ALD film isn't made so, and its structure may differ.", "known_errors": "At 30 sites of ten such defects in three compositions, r²SCAN's search was repeated with up to twice the starts and other random shakes. Of their 55 forms, 51 kept their energy within 0.05 eV. The other four differed by 0.3 to 0.5 eV (20 to 35% of r²SCAN's mean gap), two each way, so a search can miss a lower form. In cells four times as large, relaxed again in r²SCAN at the lower cutoff and with no new search, 55 formation energies moved by 0.13 eV, and 39 levels by 0.12 (root mean squares; both about 9% of that gap). Those of charged added O, of two holes and of two trapped electrons moved by up to 0.5. At the same structures, 16 r²SCAN levels differed in VASP by 0.04 eV, and 47 formation energies by 0.08 (root mean squares; 3 and 6% of that gap).", "lab_check": "No energy or level of this defect in an amorphous film was compared with a measurement, so those and their trends with composition are unchecked.", "cell": {"atoms": "In48 Ga24 O108", "side_Å": 13.28, "film's_density_g/cm³": 6.44}, "site": "cell 6, site 177, an O that was chosen beside its cell's widest void", "cell's_gap_eV": {"r²SCAN": 1.55, "HSE06": 2.56, "DD-PBE0": 3.34, "HISS": 3.52, "HSE06, relaxed": 2.62}, "charges": [{"charge": "0", "starting_structures": "36", "it_is": "an N₂ molecule", "bonds": ["N–N at 1.094 Å"], "its_anions": [{"atom": "N", "its_metals_(and_how_many_O_each_has)": "In at 2.45 Å (5 O)", "Bader_charge_e": -0.07}, {"atom": "N", "its_metals_(and_how_many_O_each_has)": "none", "Bader_charge_e": -0.02}], "from_the_chosen_site_Å": 2.56, "film's_change": {"furthest_move": "O by 1.67 Å", "move_over_0.5_Å": "3 O", "bonds_broken": "2 In–O", "bonds_made": "2 In–O and 2 Ga–O"}, "atoms_within_3.5_Å_xyz": "N -0.50 0.00 -0.22; N 0.50 0.00 0.22; O -1.82 0.88 1.69; O 1.95 0.25 -1.82; O 1.39 2.42 -0.31; In 0.52 -2.88 -0.38; In -2.22 -0.60 -1.85; O -1.04 -2.32 -1.52; O 1.22 0.49 2.90; O 1.94 -2.33 1.01; In 1.51 2.25 1.76; In 2.88 -0.66 1.73", "its_own_atoms'_wavenumbers_cm⁻¹": [2383, 278, 229, 212, 199, 155], "formation_energy_eV": {"r²SCAN": 0.76, "HSE06": 1.04, "DD-PBE0": 1.01, "HISS": 0.84, "HSE06, relaxed": 1.0}, "to_add_for_a_free_energy_eV": {"against": "1 bar of N₂"}}], "notes": ["At charge 0, this is the form into which it settled while its hops were searched, 0.07 eV under the first search's lowest in r²SCAN."], "note_on_the_runs": "A run of rough relaxations has up to four, with the time of all and the steps of the longest.", "run_times": ["rough r²SCAN relaxations of a search, in our DFT code, 12 runs (180 to 182 atoms): 143 to 1,592 s each on 4 vCPUs (AMD EPYC, AMD EPYC 9755, Intel Xeon).", "relaxations with a learned potential, and not DFT (182 atoms): 9 s on one shared H100.", "r²SCAN relaxation and single point, in our DFT code, 5 runs (180 to 182 atoms): 166 to 444 s each on 8 vCPUs (AMD EPYC, Intel Xeon).", "single points in HSE06, DD-PBE0, HISS, with the search for lower states, in our DFT code, 2 runs (182 atoms): 43 s each on one H100.", "HSE06 relaxation and single point, in our DFT code, 2 runs (182 atoms): 30 s each on one H100.", "r²SCAN force constants by finite differences, in our DFT code, 3 runs (180 to 182 atoms): 215 to 592 s each on 8 vCPUs (AMD EPYC, Intel Xeon).", "the molecule N₂ in each method, with its modes, in our DFT code (2 atoms): 376 s on 8 vCPUs (Intel Xeon).", "rough r²SCAN relaxations of a search, in our DFT code (180 atoms): 60 s on 8 vCPUs (AMD EPYC).", "single points in HSE06, DD-PBE0, HISS, with the search for lower states, in our DFT code (180 atoms): 38 s on one H200.", "HSE06 relaxation and single point, in our DFT code (180 atoms): 20 s on one H200.", "single points in r²SCAN, HSE06, DD-PBE0, HISS, with the search for lower states, in our DFT code (180 atoms): 132 s on one H200.", "single points in HSE06, with the search for lower states, in our DFT code (180 atoms): 38 s on one H200."]}